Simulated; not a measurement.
{"film": "amorphous InGaZnO₄ (cooled at 270 K/ps)", "defect": "an added N₂ molecule", "series": "N₂ molecules in amorphous InGaZnO₄ (cooled at 270 K/ps), from site to site", "method": "Plane-wave PAW DFT in our DFT code, at the one k-point (¼, ¼, ¼) and at the film's own fixed lattice. r²SCAN found the structures, with the middle of a smooth cutoff at 330 eV in the searches and then at 540 eV. HSE06, DD-PBE0 and HISS are single points at those structures, at 510 eV. DD-PBE0 has 1/ε∞ = 0.279 of exact exchange, by the film's calculated ε∞, and HISS is a double range-separated hybrid. An even number of electrons was relaxed without spin, and then tested for a lower magnetic state in r²SCAN, but not in the hybrids. \"HSE06, relaxed\" is no single point, but has each structure converged again in HSE06. At each charge DFT relaxed starting structures about the site. Where a first round of those gave a form of the wanted sort, with an even number of electrons, a learned potential proposed more. The lowest form of that sort was taken, which needn't be the lowest in the cell. Where hops were searched, it then settled, step by step, into any lower minimum that it reaches with its charge kept, either over less than 0.2 eV or, if that minimum is no hop away, by a way no higher than its lowest hop. The film wasn't annealed about it. Only whole, neutral N₂ was searched. The first starts lay within about 3.5 Å of the chosen O, and were followed wherever they relaxed to. No dispersion correction was added, which would lower a molecule's energy in the film. Its turning and rattling are treated as harmonic vibrations, which is crude in a wide void. A formation energy counts from the free molecule at rest. The edges are from a 2×2×2 mesh through Γ. Electrons that spread over more than a quarter of the atoms are the band's, and give no value. Atoms' charges and spins, lengths and harmonic wavenumbers are r²SCAN's, the last with all but the defect's own atoms held. A free energy adds the ideal gases, those atoms' modes and an O₂'s spin states, less the chosen O's three modes for each O of the film that those atoms include or replace, and no other change in the film's vibrations or edges. To see whether the glass itself had relaxed, each of r²SCAN's forms was undone and relaxed, which can miss a gain. A form one hop away wasn't, and may include one. It's the end of a hop that was recorded, and others may end lower. In, Ga and Zn count as bonded to O, F or N within 2.65, 2.35 and 2.5 Å, and to Cl within 0.35 more. Two anions are bonded within 2.1 Å, or 2.3 with Cl. A metal's count of O leaves out an added O₂. Its bond to O is broken or made if it passes that length by 0.15 Å on both sides. Coordinates are in Å from the middle of the defect's anions, or from the O that has most of a lone hole, as are a form's distances to the chosen site and to other forms. The film's change leaves out any atom that is added or taken out, with its bonds.", "film's_making": "The film is modelled by 8 cubic, periodic and stoichiometric cells of 168 atoms, with no surface and no hydrogen of their own. A learned potential cooled each from a melt, at 270 K/ps from 1,900 to 700 K, at no pressure. r²SCAN relaxed the cells to zero pressure, though a cube keeps a shear stress of about 1 GPa, and aged them: it put a vacancy (neutral, and +2) or a proton at each O, or a hydride beside each metal atom, relaxed, undid that and relaxed again, and kept any form that was over 0.04 eV lower with no O–O or metal–metal bond. A wider search can still find lower ones. A sputtered or ALD film isn't made so, and its structure may differ.", "known_errors": "At 30 sites of ten such defects in three compositions, r²SCAN's search was repeated with up to twice the starts and other random shakes. Of their 55 forms, 51 kept their energy within 0.05 eV. The other four differed by 0.3 to 0.5 eV (20 to 35% of r²SCAN's mean gap), two each way, so a search can miss a lower form. In cells four times as large, relaxed again in r²SCAN at the lower cutoff and with no new search, 55 formation energies moved by 0.13 eV, and 39 levels by 0.12 (root mean squares; both about 9% of that gap). Those of charged added O, of two holes and of two trapped electrons moved by up to 0.5. At the same structures, 16 r²SCAN levels differed in VASP by 0.04 eV, and 47 formation energies by 0.08 (root mean squares; 3 and 6% of that gap).", "lab_check": "No energy or level of this defect in an amorphous film was compared with a measurement, so those and their trends with composition are unchecked.", "cell": {"atoms": "In24 Ga24 Zn24 O96", "side_Å": 13.05, "film's_density_g/cm³": 5.75}, "site": "cell 2, site 110, an O that was chosen beside its cell's widest void", "cell's_gap_eV": {"r²SCAN": 1.41, "HSE06": 2.52, "DD-PBE0": 3.5, "HISS": 3.42, "HSE06, relaxed": 2.54}, "charges": [{"charge": "0", "starting_structures": "27", "it_is": "an N₂ molecule", "bonds": ["N–N at 1.093 Å"], "its_anions": [{"atom": "N", "its_metals_(and_how_many_O_each_has)": "In at 2.53 Å (5 O)", "Bader_charge_e": -0.07}, {"atom": "N", "its_metals_(and_how_many_O_each_has)": "none", "Bader_charge_e": 0.01}], "from_the_chosen_site_Å": 2.7, "film's_change": {"furthest_move": "O by 0.44 Å"}, "atoms_within_3.5_Å_xyz": "N 0.52 0.16 -0.08; N -0.52 -0.16 0.08; O -0.77 -1.15 -2.45; O 2.01 -0.77 1.95; O -0.09 2.66 -1.33; In 1.97 2.21 -0.41; O -1.83 2.08 1.11; O -0.87 -2.23 1.95; Zn -2.96 0.71 0.56; Zn 1.44 0.89 2.74; O 0.32 -3.29 -0.50; Ga -2.58 -1.15 -1.97; O 1.71 2.54 1.63", "its_own_atoms'_wavenumbers_cm⁻¹": [2401, 240, 199, 179, 163, 122], "formation_energy_eV": {"r²SCAN": 0.23, "HSE06": 0.6, "DD-PBE0": 0.59, "HISS": 0.53, "HSE06, relaxed": 0.6}, "to_add_for_a_free_energy_eV": {"against": "1 bar of N₂", "100 °C": 0.59}}], "note_on_the_runs": "A run of rough relaxations has up to four, with the time of all and the steps of the longest.", "run_times": ["rough r²SCAN relaxations of a search, in our DFT code, 8 runs (168 to 170 atoms): 94 to 1,126 s each on 4 vCPUs (AMD EPYC, Intel Xeon).", "relaxations with a learned potential, and not DFT (170 atoms): 11 s on one shared H100.", "r²SCAN relaxation and single point, in our DFT code, 3 runs (168 to 170 atoms): 167 to 385 s each on 8 vCPUs (AMD EPYC, Intel Xeon).", "single points in HSE06, DD-PBE0, HISS, with the search for lower states, in our DFT code (170 atoms): 53 s on one H100.", "HSE06 relaxation and single point, in our DFT code (170 atoms): 25 s on one H100.", "r²SCAN force constants by finite differences, in our DFT code, 2 runs (168 to 170 atoms): 321 to 803 s each on 8 vCPUs (Intel Xeon).", "the molecule N₂ in each method, with its modes, in our DFT code (2 atoms): 132 s on 8 vCPUs (AMD EPYC).", "rough r²SCAN relaxations of a search, in our DFT code (168 atoms): 31 s on 8 vCPUs (AMD EPYC).", "single points in HSE06, DD-PBE0, HISS, with the search for lower states, in our DFT code (168 atoms): 40 s on one H200.", "HSE06 relaxation and single point, in our DFT code (168 atoms): 22 s on one H200.", "single points in r²SCAN, HSE06, DD-PBE0, HISS, with the search for lower states, in our DFT code (168 atoms): 123 s on one H200.", "single points in HSE06, with the search for lower states, in our DFT code (168 atoms): 35 s on one H200."]}